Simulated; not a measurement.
{"formula": "Zr5Ge3P", "space_group": "P6_3/mcm", "property": "Bader charges", "method": {"name": "r²SCAN, with Bader's analysis of the density", "program": "our DFT code", "known_error": "In our tests on over 100 crystals, our DFT code's and VASP's mean charges of an element differed by 0.01 e in the median, and by about 0.3 e at most, in perchlorates, where our DFT code's match a calculation with all the electrons."}, "notes": ["Sites are numbered by element in the order of the structure's list, and are given only where an element's atoms differ by 0.05 e or more.", "A Bader charge is not an oxidation state: in a salt it's usually smaller, and in an alloy it also counts how the atoms share the space.", "Our own script averages the atoms' charges, and gives any maximum of the density on a bond between two like atoms of a non-metal or metalloid to those atoms.", "Electrons between the atoms, as in an electride, count as an atom's unless the density has a maximum there."], "values": {"mean_charges_e": {"Zr": 1.31, "Ge": -1.68, "P": -1.52}, "charges_of_unlike_sites_e": {"Zr1": 1.1, "Zr2": 1.45}, "mean_basin_volumes_Å3": {"Zr": 15.3, "Ge": 24.4, "P": 19.3}}, "structure": {"cell": {"a": 8.219, "c": 5.777}, "sites": [["Zr", "4d", "1/3", "2/3", 0], ["Zr", "6g", 0.2603, 0, 0.25], ["Ge", "6g", 0.6028, 0, 0.25], ["P", "2b", 0, 0, 0]], "relaxed_in": "r²SCAN", "starting_structure": "a guess, made by putting other elements into another crystal's structure, and relaxing or resizing it with learned potentials"}, "ground_state": {"method": "r²SCAN", "program": "our DFT code", "energy_above_hull_meV_per_atom": 0, "magnetic_order": "none"}, "run_times": {"this_property": ["Our DFT code, r²SCAN single point with Bader charges (18 atoms, 324 k-points): 23 s on 4 vCPUs (AMD EPYC)."]}}